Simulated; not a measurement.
{"formula": "BaPtCm2O5", "space_group": "P4/mbm", "property": "Bader charges", "method": {"name": "r²SCAN, with Bader's analysis of the density", "program": "our DFT code", "known_error": "In our tests on over 100 crystals, our DFT code's and VASP's mean charges of an element differed by 0.01 e in the median, and by about 0.3 e at most, in perchlorates, where our DFT code's match a calculation with all the electrons."}, "notes": ["Sites are numbered by element in the order of the structure's list, and are given only where an element's atoms differ by 0.05 e or more.", "A Bader charge is not an oxidation state: in a salt it's usually smaller, and in an alloy it also counts how the atoms share the space.", "Our own script averages the atoms' charges, and gives any maximum of the density on a bond between two like atoms of a non-metal or metalloid to those atoms.", "The values leave out spin–orbit coupling.", "The remaining notes are on the crystal's structure and ground state.", "Nearly all the compounds of Cm from which the hull is built are copies of like elements' compounds, so a missing competing phase is likelier than usual.", "The gap in r²SCAN is typically 20 to 30% too narrow, by our tests.", "With spin–orbit coupling a gap in r²SCAN is usually too narrow, so it needn't be nearer the real one than the gap without.", "r²SCAN can choose the wrong magnetic order, or give one to a crystal that really has none."], "caution": "The crystal's structure or ground state is in some doubt; see the notes after the results.", "values": {"mean_charges_e": {"Ba": 1.55, "Pt": 0.7, "Cm": 2.06, "O": -1.27}, "charges_of_unlike_sites_e": {"O1": -1.39, "O2": -1.24}, "mean_basin_volumes_Å3": {"Ba": 22.7, "Pt": 18.4, "Cm": 16.0, "O": 12.2}}, "structure": {"cell": {"a": 6.72, "c": 5.935}, "sites": [["Ba", "2a", 0, 0, 0], ["Pt", "2d", 0, 0.5, 0], ["Cm", "4h", 0.174, 0.674, 0.5], ["O", "2b", 0, 0, 0.5], ["O", "8k", 0.359, 0.859, 0.253]], "relaxed_in": "r²SCAN", "starting_structure": "a guess, made by putting other elements into another crystal's structure, with its cell estimated from like compounds, by learned potentials and a fit to DFT's volumes"}, "ground_state": {"method": "r²SCAN", "program": "our DFT code", "energy_above_hull_meV_per_atom": 0, "magnetic_order": "antiferromagnetic"}, "notes_on_the_results": {"notes": ["The remaining notes are on the crystal's structure and ground state.", "The ground state's band edges weren't searched for again with spin–orbit coupling, so its gap with that may be too wide."]}, "run_times": {"this_property": ["Our DFT code, r²SCAN single point with Bader charges (36 atoms, 72 k-points, spin-polarised): 32 s on 16 vCPUs (AMD EPYC)."]}}